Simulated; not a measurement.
{"title": "Ordered monolayers of R–NH₂ (R = butyl) on bare RuO₂(110)", "method": "Plane-wave PAW DFT in VASP 6.6.1, at 0 K with no vibrations. rev-vdW-DF2 relaxed the structures, and r²SCAN+rVV10, optB88-vdW and BEEF-vdW are single points on those. The three vdW-DFs use VASP's recommended PAW datasets at 500 eV, and r²SCAN+rVV10 harder ones at 600 eV. The single points have real-space projectors, a dipole correction and on a metal a finer mesh of k-points than the relaxations. Smearing is Gaussian, of 0.15 eV on a metal and otherwise 0.03, and energies are extrapolated to none. At each density, rigid molecules with extended chains were packed from random starts, the learned potential PET-MAD-S with D3 relaxed and varied the best of those, and DFT relaxed the lowest few. The free molecule is the lowest of up to four conformers, with its chain extended. A second search on the potential began from the lowest arrangements of the heads and their protons that it had found with ethyl tails.", "known_errors": "This kind of calculation missed our marks against measured monolayers, each of which was compared at its measured density, or else at the one with the lowest energy per molecule. For 33 layers the change of work function was off by 0.5 to 0.6 eV (69 to 87%, by the functional), mostly too negative, which is about as poor as guessing one value. Only 8 of those were measured from a clean face, and there rev-vdW-DF2 was off by 0.4 eV (56%). The tilts of 22 were off by 23° (109%), mostly too large. The thicknesses of 13 were off by 18%, and the densities of 18 by 19%, both mostly too small. The energies are unchecked. A second, harder search of 55 random layers found a packing over 0.1 eV lower for 3 of them, by up to 0.3 eV (16%). It moved their changes of work function, which depend strongly on the packing, by about 0.14 eV (12%) on average, and by up to 1.6 eV. Finer k-points moved 16 layers' energies by at most 0.02 eV (0.3% on average). The layer is a perfect crystal with at most three molecules in its cell, on a flat face. So small a cell can space the heads unevenly, which overstates a layer's crowding. A real layer has disordered chains, domains and pinholes, and may rebuild the face, as thiolates do on Cu, Ag and Au by binding adatoms. The search started from the stated form of the head, with acidic protons free to move, so another form may be lower. No barrier to forming the layer, or to its falling apart, was calculated. The energies leave out the entropy that a gas loses on binding, and any solvent, so they don't by themselves say which density forms. ", "face": {"name": "bare RuO₂(110)", "made": "The slab was cut from the bulk crystal, with 3 trilayers. The lowest is held at the bulk's places. It keeps the lattice constants of r²SCAN+rVV10, and was relaxed again in each layer's own cell.", "caveat": "This slab's lowest state is magnetic in r²SCAN+rVV10, and more weakly so in RPBE, which wasn't checked against a measurement. The values here are with no spin."}, "molecule": {"formula": "C₄H₁₁N", "smiles": "NCCCC", "R": "butyl"}, "equation": "R–NH₂ → RNH₂*", "notation": "* marks what is on the face, and a negative energy is downhill from the clean face and the gas. A tilt is from the face's normal, and the thickness runs from the clean face's highest atom to each molecule's highest, both other than H, and is averaged over the cell's molecules. The change of work function is that of the vacuum level over the face, against that under the slab.", "layers": [{"molecules_per_nm²": 5.1, "area_per_molecule_Å²": 19.6, "molecules_in_the_cell": 2, "k_points": "7×7", "energy_of_the_equation_per_molecule_eV": {"rev-vdW-DF2": -1.68, "r²SCAN+rVV10": -1.81, "optB88-vdW": -1.86, "BEEF-vdW": -1.15}, "energy_per_area_in_rev-vdW-DF2_eV_per_nm²": -8.6, "change_of_work_function_eV": {"rev-vdW-DF2": -2.83, "r²SCAN+rVV10": -2.77, "optB88-vdW": -2.83, "BEEF-vdW": -2.77}, "work_function_of_the_clean_slab_eV": {"rev-vdW-DF2": 5.68, "r²SCAN+rVV10": 5.61, "optB88-vdW": 5.75, "BEEF-vdW": 5.78}, "tilt_of_each_tail_degrees": [18, 17], "thickness_Å": 5.6, "gauche_bonds_within_the_cell's_tails": 0, "each_molecule's_bonds_to_the_face_Å": ["N–Ru 2.21", "N–Ru 2.21"], "packings_relaxed_with_the_potential": 239, "DFT's_other_packings_above_it_eV_per_molecule": [0.09, 0.15], "doubts": ["Some of these results are doubtful; see the notes after them."], "notes_on_the_results": {"doubts": ["A run with spin in rev-vdW-DF2, on the relaxations' k-points, kept 1.2 μB a cell, which the values leave out."]}}, {"molecules_per_nm²": 3.4, "area_per_molecule_Å²": 29.4, "molecules_in_the_cell": 2, "k_points": "5×7", "energy_of_the_equation_per_molecule_eV": {"rev-vdW-DF2": -2.17, "r²SCAN+rVV10": -2.28, "optB88-vdW": -2.35, "BEEF-vdW": -1.69}, "energy_per_area_in_rev-vdW-DF2_eV_per_nm²": -7.4, "change_of_work_function_eV": {"rev-vdW-DF2": -1.99, "r²SCAN+rVV10": -1.95, "optB88-vdW": -1.98, "BEEF-vdW": -1.94}, "work_function_of_the_clean_slab_eV": {"rev-vdW-DF2": 5.68, "r²SCAN+rVV10": 5.61, "optB88-vdW": 5.75, "BEEF-vdW": 5.78}, "tilt_of_each_tail_degrees": [40, 65], "thickness_Å": 4.1, "gauche_bonds_within_the_cell's_tails": 0, "each_molecule's_bonds_to_the_face_Å": ["N–Ru 2.16", "N–Ru 2.17"], "packings_relaxed_with_the_potential": 240, "DFT's_other_packings_above_it_eV_per_molecule": [0.0, 0.01], "doubts": ["Some of these results are doubtful; see the notes after them."], "notes_on_the_results": {"doubts": ["A run with spin in rev-vdW-DF2, on the relaxations' k-points, kept 1.7 μB a cell, which the values leave out."]}}, {"molecules_per_nm²": 2.55, "area_per_molecule_Å²": 39.2, "molecules_in_the_cell": 1, "k_points": "7×7", "energy_of_the_equation_per_molecule_eV": {"rev-vdW-DF2": -2.42, "r²SCAN+rVV10": -2.54, "optB88-vdW": -2.62, "BEEF-vdW": -1.86}, "energy_per_area_in_rev-vdW-DF2_eV_per_nm²": -6.2, "change_of_work_function_eV": {"rev-vdW-DF2": -1.84, "r²SCAN+rVV10": -1.81, "optB88-vdW": -1.83, "BEEF-vdW": -1.77}, "work_function_of_the_clean_slab_eV": {"rev-vdW-DF2": 5.67, "r²SCAN+rVV10": 5.6, "optB88-vdW": 5.75, "BEEF-vdW": 5.78}, "tilt_of_each_tail_degrees": [71], "thickness_Å": 2.9, "gauche_bonds_within_the_cell's_tails": 0, "each_molecule's_bonds_to_the_face_Å": ["N–Ru 2.15"], "packings_relaxed_with_the_potential": 206, "DFT's_other_packings_above_it_eV_per_molecule": [0.1, 0.12], "doubts": ["Some of these results are doubtful; see the notes after them."], "notes_on_the_results": {"doubts": ["A run with spin in rev-vdW-DF2, on the relaxations' k-points, kept 1.3 μB a cell, which the values leave out."]}}], "between_the_densities": {"molecules_per_nm²_with_the_lowest_energy_per_molecule": {"rev-vdW-DF2": 2.55, "r²SCAN+rVV10": 2.55, "optB88-vdW": 2.55, "BEEF-vdW": 2.55}, "one_density_is_within_0.05_eV_of_the_lowest_in_every_method": true, "energy_of_each_added_molecule_eV": {"from 2.55 to 3.40 per nm²": {"rev-vdW-DF2": -1.4, "r²SCAN+rVV10": -1.5, "optB88-vdW": -1.6, "BEEF-vdW": -1.2}, "from 3.40 to 5.10 per nm²": {"rev-vdW-DF2": -0.7, "r²SCAN+rVV10": -0.9, "optB88-vdW": -0.9, "BEEF-vdW": -0.1}}, "note": "An added molecule's energy is a small difference between two layers, which magnifies their errors several times."}, "structure_of_one_layer": {"molecules_per_nm²": 5.1, "cell_Å": [[5.139, -3.485, 0.0], [3.544, 5.227, 0.0], [0.0, 0.0, 36.0]], "atoms_Å": ["O 2.57 -1.74 1.00 held", "Ru 4.34 0.87 2.23 held", "Ru 3.85 -2.61 2.23 held", "O 6.32 1.02 2.23 held", "O 4.94 -1.02 2.23 held", "O 2.57 -1.74 3.46 held", "O 4.35 0.88 4.14", "Ru 2.57 -1.74 5.40", "Ru 3.06 1.75 5.36", "O 4.54 -1.60 5.39", "O 4.14 3.35 5.40", "O 4.35 0.87 6.59", "O 5.15 -3.45 7.37", "Ru 4.35 0.91 8.52", "Ru 1.32 -0.86 8.63", "O 3.74 2.79 8.57", "O 2.39 0.76 8.61", "O 5.20 -3.39 9.74", "O 0.00 -0.00 1.00 held", "Ru 1.77 2.61 2.23 held", "Ru 1.28 -0.87 2.23 held", "O 3.75 2.76 2.23 held", "O 2.37 0.73 2.23 held", "O 0.00 -0.00 3.46 held", "O 6.91 -0.87 4.14", "Ru 5.14 -3.48 5.42", "Ru 5.63 0.00 5.36", "O 1.97 0.15 5.39", "O 6.72 1.60 5.40", "O 6.92 -0.87 6.60", "O 2.57 -1.72 7.33", "Ru 6.91 -0.84 8.52", "Ru 3.84 -2.57 8.64", "O 6.32 1.03 8.58", "O 4.93 -0.97 8.60", "O 2.52 -1.82 9.89", "N 6.67 -0.83 10.72", "C 7.33 0.15 11.63", "C 6.73 0.32 13.03", "C 7.73 0.96 13.99", "C 7.12 1.24 15.36", "H 5.66 -0.65 10.67", "H 6.72 -1.80 11.06", "H 7.35 1.11 11.10", "H 8.39 -0.13 11.73", "H 5.84 0.97 12.98", "H 6.38 -0.64 13.45", "H 8.11 1.90 13.54", "H 8.61 0.30 14.10", "H 6.25 1.92 15.28", "H 6.77 0.31 15.83", "H 7.84 1.71 16.04", "N 4.27 1.17 10.71", "C 3.64 0.20 11.64", "C 3.25 0.72 13.03", "C 3.05 -0.43 14.02", "C 2.55 0.05 15.38", "H 5.19 1.52 11.02", "H 3.70 2.03 10.65", "H 4.31 -0.66 11.77", "H 2.76 -0.22 11.13", "H 4.01 1.42 13.43", "H 2.31 1.29 12.98", "H 4.00 -0.98 14.14", "H 2.33 -1.15 13.58", "H 3.28 0.75 15.84", "H 1.59 0.59 15.29", "H 2.40 -0.78 16.08"]}, "run_times": ["rev-vdW-DF2 relaxation of a molecule in VASP, with the learned potential PET-MAD-S choosing the steps, 2 runs (16 atoms): 189 to 276 s each on 32 vCPUs (AMD EPYC).", "single points of a molecule in VASP, in rev-vdW-DF2, optB88-vdW, BEEF-vdW (16 atoms): 224 s on 32 vCPUs (AMD EPYC).", "single points of a molecule in VASP, in r²SCAN+rVV10 (16 atoms): 197 s on 32 vCPUs (Intel Xeon).", "search over packings with the learned potential PET-MAD-S and D3, 12 runs (56 to 86 atoms): 271 to 555 s each on 32 vCPUs (AMD EPYC, Intel Xeon).", "rev-vdW-DF2 relaxation in VASP, with the learned potential PET-MAD-S choosing the steps, 12 runs (52 to 86 atoms): 1,786 to 6,489 s each on 32 vCPUs (AMD EPYC, Intel Xeon).", "rev-vdW-DF2 relaxation in VASP, with the learned potential PET-MAD-S choosing the steps, 4 runs (36 atoms): 921 to 1,291 s each on 16 vCPUs (AMD EPYC, Intel Xeon).", "single points in VASP, in rev-vdW-DF2, optB88-vdW, BEEF-vdW, 8 runs (52 to 86 atoms): 2,100 to 5,873 s each on 32 vCPUs (AMD EPYC, Intel Xeon).", "single points in VASP, in rev-vdW-DF2, optB88-vdW, BEEF-vdW, 2 runs (36 atoms): 2,293 to 3,758 s each on 16 vCPUs (AMD EPYC).", "single points in VASP, in r²SCAN+rVV10, 6 runs (36 to 86 atoms): 2,671 to 8,587 s each on 32 vCPUs (AMD EPYC, Intel Xeon).", "single points in VASP, in rev-vdW-DF2, with spin, 3 runs (52 to 86 atoms): 1,033 to 2,297 s each on 32 vCPUs (AMD EPYC).", "search over packings with the learned potential PET-MAD-S and D3, 6 runs (46 to 52 atoms): 163 to 365 s each on 16 vCPUs (AMD EPYC, Intel Xeon)."]}